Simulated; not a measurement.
{"property": "segregation of a dopant, solute or vacancy to a planar fault", "host": "Cu", "host_structure": "fcc", "fault": "top of the slip by 1/6[1 1 -2] on (1 1 1)", "guest": "La on a site of Cu", "series": ["Guests on sites of Cu at the top of the slip by 1/6[1 1 -2] on (1 1 1) in fcc Cu"], "definition": "A segregation energy is that of the cell with the guest at a site, less that with it at the reference, 11.4 Å from the fault's middle. A negative one means that the fault binds the guest. The crystal has slipped by 0.53 of the vector, where its energy is highest, so a negative one lowers the barrier to slip.", "method": "r²SCAN, with plane waves and PAW, in a fixed periodic cell of 132 sites, in which the faults lie 23 Å apart and the guest 8.8 Å from its images. The learned potential PET-MAD, which knows no charge, relaxed 15 starts, with the guest or its neighbours pushed off each site. r²SCAN relaxed every atom, from each ideal site, keeping each start's symmetry, with each atomic plane's centre held sideways. The plane waves faded out smoothly about a cutoff of 450 eV, with Gaussian smearing of 0.2 eV, and energies are taken to zero width. It was relaxed on 4×4×1 k-points, and its energy is on 7×7×2. The DFT code's search for lower electronic states ran on each final structure, on the coarser mesh, and included magnetic ones. PBEsol and RPBE repeated the main sites as single points on r²SCAN's structures, at 360 and 360 eV. The structures were scaled by 0.997 for PBEsol and 1.027 for RPBE, which brings the pure host to that functional's own volume. There is no spin–orbit coupling, and no vibration or temperature. Neighbours are listed out to 3.08 Å, or to 1.22 times the nearest one's distance if that is more.", "known_errors": "These segregation energies haven't been checked against measurements. Wider or longer cells, or denser k-meshes, moved the energies of ten substitutional solutes in nonmagnetic elemental metals by 0.005 eV (5%) on average, and at most by 0.02. Larger cells weren't tried in compounds. A search with three times the starts and no symmetry changed one of 13 cases drawn at random, none of them an interstitial, by over 0.01 eV. That was Ni in TiN, by 0.06, which can leave its site in several directions. A metal's expansion is an estimate, corrected by the finer mesh's stress and a guessed stiffness, and can differ by 0.05 Å from its relaxed structure's.", "segregation_energy_on_the_site_nearest_the_fault's_middle_eV": {"r2SCAN": -0.305, "PBEsol": -0.308, "RPBE": -0.265}, "agreement": "The methods agree on the sign. They span 0.043, or 15% of their mean size.", "sites": [{"height_ang": -1.06, "segregation_energy_eV": {"r2SCAN": -0.305, "PBEsol": -0.308, "RPBE": -0.265}, "r2SCAN": {"without_the_guest": {"neighbours_ang": "2 Cu at 2.471, 9 Cu at 2.529, 1 Cu at 3.018, 1 Cu at 3.081", "bader_charge_e": 0.0}, "neighbours_ang": "2 Cu at 2.661, 2 Cu at 2.688, 4 Cu at 2.708, 3 Cu at 2.783, 1 Cu at 3.026, 1 Cu at 3.076", "move_off_the_site_ang": 0.08, "bader_charge_e": 1.12, "segregation_on_the_coarser_mesh_eV": -0.28}}, {"height_ang": -3.13, "segregation_energy_eV": {"r2SCAN": -0.088, "PBEsol": -0.087, "RPBE": -0.076}, "r2SCAN": {"without_the_guest": {"neighbours_ang": "12 Cu at 2.529", "bader_charge_e": 0.0}, "neighbours_ang": "4 Cu at 2.684, 2 Cu at 2.689, 2 Cu at 2.737, 1 Cu at 2.752, 3 Cu at 2.774", "move_off_the_site_ang": 0.07, "bader_charge_e": 1.1, "segregation_on_the_coarser_mesh_eV": -0.092}}, {"height_ang": -5.19, "segregation_energy_eV": {"r2SCAN": -0.011}, "r2SCAN": {"without_the_guest": {"neighbours_ang": "12 Cu at 2.528", "bader_charge_e": 0.0}, "neighbours_ang": "6 Cu at 2.685, 3 Cu at 2.746, 3 Cu at 2.751", "move_off_the_site_ang": 0.01, "bader_charge_e": 1.1, "segregation_on_the_coarser_mesh_eV": 0.004}}, {"height_ang": -9.32, "segregation_energy_eV": {"r2SCAN": -0.002}, "r2SCAN": {"without_the_guest": {"neighbours_ang": "12 Cu at 2.528", "bader_charge_e": 0.0}, "neighbours_ang": "6 Cu at 2.686, 6 Cu at 2.746", "move_off_the_site_ang": 0.0, "bader_charge_e": 1.09, "segregation_on_the_coarser_mesh_eV": 0.002}}, {"height_ang": -11.39, "role": "the reference", "stands_at_eV": 0.0, "r2SCAN": {"without_the_guest": {"neighbours_ang": "12 Cu at 2.528", "bader_charge_e": 0.0}, "neighbours_ang": "6 Cu at 2.685, 6 Cu at 2.746", "move_off_the_site_ang": 0.0, "bader_charge_e": 1.09}}], "change_in_the_fault's_energy_for_each_percent_of_those_sites_mJ_per_m2": {"about": "It's an estimate for dilute guests spread at random, with no segregation. One part sums the energies on the 6 atomic planes of Cu nearest the fault, and is uncertain by about 0.9, from the reference alone. The other is from the fault's own stress, as each per cent changes the lattice by +0.651%, taken as alike along all axes.", "r2SCAN": -18.0, "its_parts": {"from_the_sites": -23.4, "from_the_lattice": 5.4}}, "relaxation_volume_at_the_reference_from_the_cell's_pressure_r2SCAN_ang3": 22.4, "clean_fault_r2SCAN": {"energy_mJ_per_m2": 187, "expansion_along_the_normal_ang": 0.06, "volume_for_each_site_ang3": 11.46}, "perfect_crystal_r2SCAN": {"space_group": "Fm-3m (225)", "unstrained_cell_to_which_the_indices_refer": {"a_ang": 3.576, "b_ang": 3.576, "c_ang": 3.576, "alpha": 90.0, "beta": 90.0, "gamma": 90.0}, "bulk_modulus_at_fixed_shape_and_sites_GPa": 162}, "structures_r2SCAN": {"about": "The atoms are those nearest the guest, in Å from it, with z along the fault's normal.", "cell_ang": [[7.585, -4.379, 0.0], [0.0, 8.759, 0.0], [-0.594, -0.343, 22.775]], "at_a_height_of_-1.06_ang": ["La 0.000 0.000 0.000", "Cu 1.372 -2.280 -0.046", "Cu -1.288 2.328 -0.046", "Cu -0.631 1.208 2.317", "Cu 0.731 -1.151 2.317", "Cu -1.390 -2.321 -0.086", "Cu -2.705 -0.044 -0.086", "Cu 1.359 2.341 -0.112", "Cu 2.707 0.006 -0.112", "Cu -1.337 -0.772 -2.314", "Cu 0.010 1.549 -2.312", "Cu 1.347 -0.766 -2.312", "Cu -1.876 -1.083 2.113", "Cu 1.958 1.130 2.086", "Cu 0.010 -2.872 -2.142", "Cu -2.482 1.445 -2.142", "Cu 2.509 1.448 -2.181", "Cu -0.569 -3.243 2.070", "Cu -3.093 1.129 2.070", "Cu 3.188 -1.072 2.056", "Cu 0.665 3.297 2.056", "Cu -0.601 -0.347 4.215", "Cu 0.015 -4.345 -0.080", "Cu -3.755 2.186 -0.080", "Cu 3.774 2.179 -0.094", "Cu -1.872 3.339 2.099", "Cu 1.956 -3.291 2.099", "Cu -1.246 3.680 -2.173", "Cu 2.564 -2.919 -2.173", "Cu 3.829 -0.749 -2.192"], "at_the_reference": ["La 0.000 0.000 0.000", "Cu 1.343 2.326 0.000", "Cu 2.685 0.000 0.000", "Cu -1.343 -2.326 0.000", "Cu -2.685 0.000 0.000", "Cu 1.343 -2.326 0.000", "Cu -1.343 2.326 0.000", "Cu -1.353 -0.781 -2.257", "Cu 1.353 0.781 2.257", "Cu -1.353 0.782 2.258", "Cu -0.001 1.563 -2.258", "Cu 0.001 -1.563 2.258", "Cu 1.353 -0.782 -2.258", "Cu -2.501 -1.444 2.085", "Cu 2.501 1.444 -2.085", "Cu 2.501 -1.444 2.084", "Cu 0.000 -2.889 -2.084", "Cu 0.000 2.889 2.084", "Cu -2.501 1.444 -2.084", "Cu 3.793 2.190 0.000", "Cu 0.000 4.379 0.000", "Cu 3.793 -2.190 0.000", "Cu 3.819 -0.748 -2.104", "Cu -2.558 2.934 2.104", "Cu -1.261 3.682 -2.104", "Cu -1.262 -3.681 2.104", "Cu 1.262 3.681 -2.104", "Cu 1.261 -3.682 2.104", "Cu 2.558 -2.934 -2.104", "Cu -3.819 0.748 2.104"]}, "run_times": ["r²SCAN relaxation of the perfect crystal, in the DFT code (1 atoms): 12 s on 8 vCPUs (AMD EPYC).", "r²SCAN single points of the perfect crystal, in the DFT code (11 atoms): 170 s on 8 vCPUs (AMD EPYC).", "r²SCAN relaxations and single points along a slip, in the DFT code, 2 runs (11 atoms): 108 to 1,056 s each on 16 vCPUs (AMD EPYC).", "a search of a guest's sites and forms on the learned potential PET-MAD (132 atoms): 49 s on 16 vCPUs (Intel Xeon).", "r²SCAN runs of the wide cell without a guest, in the DFT code, 2 runs (132 atoms): 96 to 477 s each on 16 vCPUs (AMD EPYC).", "r²SCAN relaxation and single point of a guest at one site, in the DFT code, 5 runs (132 atoms): 908 to 1,868 s each on 16 vCPUs (AMD EPYC).", "PBEsol search for the perfect crystal's volume, in the DFT code (1 atoms): 4 s on 8 vCPUs (AMD EPYC).", "PBEsol single points on r²SCAN's structures, in the DFT code, 3 runs (132 atoms): 532 to 651 s each on 16 vCPUs (AMD EPYC).", "RPBE search for the perfect crystal's volume, in the DFT code (1 atoms): 6 s on 8 vCPUs (AMD EPYC).", "RPBE single points on r²SCAN's structures, in the DFT code, 3 runs (132 atoms): 372 to 486 s each on 16 vCPUs (AMD EPYC)."]}